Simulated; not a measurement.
{"formula": "Y8CoGa3", "space_group": "P6_3mc", "property": "magnetic ground state among collinear orders", "method": {"name": "r²SCAN", "program": "dft", "known_error": "On metals of V to Ni other than oxides and halides in our tests, it told rightly whether a magnet has a net moment or is an antiferromagnet in 82 of 96, made strong magnets' net moments 14% too large on average, and gave moments to 13 of 22 that have no magnetic order. Its competing phases and elements may have used any of our builds. Put on one zero, their energies agreed within 0.13 meV per atom in nine of ten, but about one magnetic run in fifty ended in another state."}, "notes": ["The moments are spins alone, and a site's is that within a sphere whose radius is about 0.4 of its atom's shortest bond.", "A label such as Y2 counts that element's sites, in the structure's order.", "Plain r²SCAN's moments in the antiferromagnetic metals that we tested were about right where the measured ones are large, but 1 to 2 μB too high where those are about 2 μB or less. Plain r²SCAN also gives moments, small or large, to many metals that have no magnetic order."], "caution": "Some of these results are doubtful; see the notes after them.", "structure": {"cell": {"a": 10.016, "c": 7.006}, "sites": [["Y", "2a", 0, 0, 0], ["Y", "2b", "1/3", "2/3", 0.0967], ["Y", "6c", 0.1723, 0.8277, 0.7778], ["Y", "6c", 0.4631, 0.5369, 0.4763], ["Co", "2b", "1/3", "2/3", 0.7117], ["Ga", "6c", 0.1641, 0.8359, 0.2257]], "relaxed_in": "r²SCAN", "starting_structure": "a guess, made by putting other elements into another crystal's structure, and relaxing or resizing it with learned potentials"}, "values": {"magnetic_order": "antiferromagnetic", "kind_of_order_is_decided_in_this_method": true, "net_moment_μB_per_formula_unit": 0.0, "site_moments_μB": {"Y2": [0.06, -0.06], "Y3": [0.06, -0.06], "Y4": [0.05, -0.05], "Co": [0.96, -0.96]}, "list_of_orders": [{"order": "the ground state's order (spins opposed in half of the Co–Co pairs at 6.76 Å)", "energy_meV_per_magnetic_atom": -6.0}, {"order": "spins opposed in all of the Co–Co pairs at 6.76 Å", "energy_meV_per_magnetic_atom": -3.4}, {"order": "spins opposed in 2/3 of the Co–Co pairs at 6.76 Å", "energy_meV_per_magnetic_atom": -0.8}, {"order": "parallel spins on Co", "energy_meV_per_magnetic_atom": 0}]}, "ground_state": {"method": "r²SCAN", "program": "dft", "energy_above_hull_meV_per_atom": 0}, "notes_on_the_results": {"notes": ["By their coarse meshes of k-points, the list's energies can be several meV off.", "Spins are opposed in half of the Co–Co pairs at 6.76 Å and in all at 7.01 Å. The spins form (001) layers 3.5 Å apart, two up and two down.", "This is the lowest state found from six collinear starts. The list's distances and energies, per Co, are from rougher runs with fewer k-points, on the structure relaxed from parallel spins. With the full k-points, and relaxed only where that promised a gain, this state lies 6.2 meV per Co below the state whose large Co spins are parallel. Relaxing this order promised next to no gain, so its structure is the one to which the parallel start relaxed. The list leaves out further states, from +1.3 up."]}}